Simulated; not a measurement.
{"material": "P-4m2 InGaP₂(100) [zincblende (110)] on P6₃mc InN(11-20)", "family": "junctions of semiconductors and insulators", "design": {"substrate": "InN", "film": "InGaP2", "fit": 1}, "method": "One abrupt interface between two stoichiometric slabs in vacuum, at 0 K, with the film strained to the substrate. Indices are on the axes of each space group's standard setting. Each crystal was relaxed beforehand in r²SCAN+rVV10 in VASP. The learned potential PET-MAD ranked its faces and endings, and with D3 chose the arrangement, and but for magnetic metals and some other magnets set the film's thinning and inner displacements and each slab's far face, which DFT holds as they are. r²SCAN+rVV10 in our DFT code (PAW, 480 eV, dipole correction) relaxed up to 6 Å on each side of the interface, and the same atoms of each slab alone, for up to three pairs of endings. The values are those of the pair with the highest work of separation less the cost of its two cuts, which is the potential's less what the bare slabs gain in DFT. Band edges are those of the unstrained bulk crystals in HSE06, plus any spin–orbit shift from r²SCAN in VASP, lined up by the atoms' potentials in each slab's middle, and followed to the interface along any field there.", "check_against_measurements": {"summary": "The valence offsets were compared with published measurements on 103 pairs, whatever face was measured, and the conduction offsets on 40, many of them derived from measured gaps. They were 0.91 and 0.93 eV off (root mean square). Half of the valence offsets were within 0.38 eV, but 19 missed by over 1 eV, and the worst by 3.9 eV. Sorted afterwards, those with a face that is said to be made neutral by a partly filled plane, or with a warning of a field, did no better than predicting no change, and those with a gap of over 6 eV were about 1.2 eV off. The work and the dipole are unchecked. About a fifth of the library was added after this comparison: most of its magnets, ordered alloys and semimetals, every crystal of over 24 atoms, and those with Pr, Nd or a noble gas.", "properties": {"valence offset": {"bar": "missed, with a mean error in a change of 0.92 eV, against a bar of 0.35 and 1.76 for predicting no change", "least_change_taken_as_resolved": "0.95 eV"}, "conduction offset": {"bar": "missed, with a mean error in a change of 0.70 eV, against a bar of 0.35 and 1.42 for predicting no change", "least_change_taken_as_resolved": "0.95 eV"}}}, "warnings": ["Under this face, InGaP₂'s ordered cell has planes with unlike shares of In and Ga, where a random alloy's are alike. So its bare levels and the values belong to this ordering and ending, and needn't be the alloy's.", "InGaP₂ is a small ordered cell, which stands for a crystal whose mixed atoms are usually disordered. Its gap and band edges may differ from a random one's by a few tenths of an eV.", "Nothing tests how far the two crystals would react in time, or whether this interface could be grown. Other faces, endings or oxygen contents can give very different values."], "caution": "Some of these results are doubtful; see the notes after them.", "substrate": {"formula": "InN", "space_group": "P6_3mc", "lattice_lengths_A": [3.54, 3.54, 5.723], "face": "(11-20)", "cells_in_the_ending": 1, "outer_planes_before_relaxing": "In₂N₂, In₂N₂ at 1.8 Å", "on_the_relaxed_bare_face": "each element's outermost atom lies at a depth of 0.0 Å for N and 0.2 Å for In", "hse06_gap_eV": 0.68, "r2scan_rvv10_gap_without_spin_orbit_coupling_eV": 0.04, "spin_orbit_coupling_included": true, "bare_ionisation_energy_eV": 5.96, "bare_electron_affinity_eV": 5.27}, "film": {"formula": "InGaP2", "space_group": "P-4m2", "lattice_lengths_A": [3.985, 3.985, 5.709], "face": "(100)", "cells_in_the_ending": 1, "outer_planes_before_relaxing": "GaP, InP at 2.0 Å", "on_the_relaxed_bare_face": "each element's outermost atom lies at a depth of 0.0 Å for P, 0.7 Å for Ga and 2.1 Å for In", "note": "The lattice lengths are the unstrained crystal's, and the bare levels the strained film's.", "hse06_gap_eV": 1.78, "r2scan_rvv10_gap_without_spin_orbit_coupling_eV": 1.39, "spin_orbit_coupling_included": true, "bare_ionisation_energy_eV": 5.8, "bare_electron_affinity_eV": 4.02}, "fit": "3 cells of InGaP₂(100) on 2 of InN(11-20), with [001] along [0001], in 70.2 Å² and 176 atoms; the film is strained by +2.6% and +0.2% in the plane and −0.5% along its normal", "values": {"valence_offset_eV": 0.52, "conduction_offset_eV": 1.61, "work_of_separation_J_per_m2": 1.2, "shortest_distance_across_A": 1.79, "interface_dipole_eV": 0.36, "alignment": "staggered (type II), with the lower conduction edge in InN and the higher valence edge in InGaP₂"}, "standard_errors": {"work_of_separation_J_per_m2": 0.02, "valence_offset_eV": 0.3, "conduction_offset_eV": 0.3, "interface_dipole_eV": 0.21, "shortest_distance_across_A": 0.01}, "definitions": {"valence_offset_eV": "The film's valence edge less the substrate's.", "conduction_offset_eV": "The film's conduction edge less the substrate's.", "work_of_separation_J_per_m2": "The energy to part the interface into two relaxed slabs, with the film still strained.", "shortest_distance_across_A": "The shortest distance between an atom of the substrate and one of the film.", "interface_dipole_eV": "How far joining raises the film's levels against the substrate's, from where a common vacuum level puts them.", "standard_errors": "Rough allowances for tied endings, a field in a slab, charge in r²SCAN's bands or a semimetal's gap on the k-mesh. They aren't statistical, and leave out the method's own error."}, "search": ["the learned potential PET-MAD, with D3's dispersion, relaxed 32 placings of 2 pairs of endings, and has a work of separation of 1.20 J/m² for this one", "InN ends, before relaxing and in one cell of its face, in In₂N₂, In₂N₂ at 1.8 Å", "InGaP₂ ends, before relaxing and in one cell of its face, in GaP, InP at 2.0 Å", "InGaP₂'s indices are on its ordered cell's axes, and its (100) is the (110) face of its parent zincblende"], "other_endings": ["in the same DFT with InGaP₂ ending in InP, GaP at 2.0 Å, which ranks 0.04 J/m² behind: valence offset +0.97 eV, conduction offset +2.07 eV, dipole +0.46 eV and work of separation 1.17 J/m², with a bare ionisation energy of 5.45 eV for InGaP₂ and P–N nearest across (its joined cell's furthest atom, of In, moved 0.80 Å; less sure, for charge in r²SCAN's own bands)", "another pair of endings ties with the first, in this ranking or in the potential's alone, so its values could have come first"], "bonding": "shortest distance across 1.79 Å (P–N, the film's atom first); contacts within 1.17 times their covalent radii and 0.7 Å of both atoms' shortest: P–N 1.4 per nm² at 1.79 Å, Ga–N 2.8 per nm² at 1.93–2.02 Å, P–In 2.8 per nm² at 2.51–2.54 Å, Ga–In 1.4 per nm² at 2.54 Å", "structure": {"cell_A": [[5.723, 0.0, 0.0], [0.0, 12.264, 0.0], [0.0, 0.0, 60.48]], "symbols": "In In N N In In N N In In N N In In N N In In N N In In N N In In N N In In N N In In N N In In N N In In N N In In N N In In N N In In N N In In N N In In N N In In N N In In N N In In N N In In N N In In N N In In N N In In N N In In N N In In N N In In N N In P Ga P In P Ga P In P Ga P In P Ga P In P Ga P In P Ga P In P Ga P In P Ga P In P Ga P In P Ga P In P Ga P In P Ga P In P Ga P In P Ga P In P Ga P In P Ga P In P Ga P In P Ga P", "substrate_atoms": 104, "positions_from_the_learned_potential_A": [[5.6, 3.88, 7.91], [2.74, 2.25, 7.91], [3.57, 4.13, 7.66], [0.71, 2.0, 7.66], [0.01, 0.99, 9.41], [2.87, 5.14, 9.41], [3.57, 1.03, 9.45], [0.71, 5.1, 9.45], [0.0, 4.08, 11.25], [2.87, 2.05, 11.25], [3.56, 4.1, 11.21], [0.7, 2.03, 11.21], [0.01, 1.02, 12.99], [2.87, 5.11, 12.99], [3.57, 1.02, 12.99], [0.7, 5.11, 12.99], [0.01, 4.09, 14.76], [2.87, 2.04, 14.76], [3.57, 4.09, 14.76], [0.7, 2.04, 14.76], [0.01, 1.02, 16.53], [2.87, 5.11, 16.53], [3.57, 1.02, 16.53], [0.7, 5.11, 16.53], [0.01, 4.09, 18.3], [2.87, 2.04, 18.3], [3.57, 4.09, 18.3], [0.7, 2.04, 18.3], [0.01, 1.02, 20.07], [2.87, 5.11, 20.07], [3.57, 1.02, 20.07], [0.7, 5.11, 20.07], [0.01, 4.09, 21.84], [2.87, 2.04, 21.84], [3.57, 4.09, 21.84], [0.7, 2.04, 21.84], [0.01, 1.02, 23.61], [2.87, 5.11, 23.61], [3.57, 1.02, 23.61], [0.7, 5.11, 23.61], [0.02, 4.09, 25.36], [2.88, 2.04, 25.39], [3.57, 4.11, 25.42], [0.73, 2.07, 25.29], [0.06, 0.99, 27.04], [2.85, 5.11, 27.18], [3.65, 1.01, 27.14], [0.7, 5.19, 27.14], [0.08, 3.94, 28.76], [2.94, 2.05, 28.98], [3.6, 4.35, 29.02], [0.97, 2.12, 28.48], [5.6, 10.01, 7.91], [2.74, 8.38, 7.91], [3.57, 10.26, 7.66], [0.71, 8.13, 7.66], [0.01, 7.13, 9.41], [2.87, 11.27, 9.41], [3.57, 7.16, 9.45], [0.71, 11.23, 9.45], [0.0, 10.21, 11.25], [2.87, 8.19, 11.25], [3.56, 10.23, 11.21], [0.7, 8.16, 11.21], [0.01, 7.15, 12.99], [2.87, 11.24, 12.99], [3.57, 7.15, 12.99], [0.7, 11.24, 12.99], [0.01, 10.22, 14.76], [2.87, 8.18, 14.76], [3.57, 10.22, 14.76], [0.7, 8.18, 14.76], [0.01, 7.15, 16.53], [2.87, 11.24, 16.53], [3.57, 7.15, 16.53], [0.7, 11.24, 16.53], [0.01, 10.22, 18.3], [2.87, 8.18, 18.3], [3.57, 10.22, 18.3], [0.7, 8.18, 18.3], [0.01, 7.15, 20.07], [2.87, 11.24, 20.07], [3.57, 7.15, 20.07], [0.7, 11.24, 20.07], [0.01, 10.22, 21.84], [2.87, 8.18, 21.84], [3.57, 10.22, 21.84], [0.7, 8.18, 21.84], [0.01, 7.15, 23.61], [2.87, 11.24, 23.61], [3.57, 7.15, 23.61], [0.7, 11.24, 23.61], [5.72, 10.2, 25.32], [2.85, 8.2, 25.35], [3.56, 10.23, 25.42], [0.69, 8.16, 25.42], [5.67, 7.16, 27.16], [2.93, 11.27, 27.22], [3.51, 7.18, 27.16], [0.78, 11.2, 27.06], [0.06, 10.36, 28.81], [2.82, 8.13, 28.9], [3.56, 10.11, 29.06], [0.59, 8.18, 29.11], [1.74, 3.5, 52.28], [3.06, 5.54, 52.82], [4.21, 5.54, 50.74], [5.5, 3.5, 50.72], [1.35, 3.5, 48.69], [2.89, 5.54, 48.72], [4.2, 5.54, 46.73], [5.49, 3.49, 46.73], [1.34, 3.5, 44.75], [2.87, 5.55, 44.75], [4.2, 5.54, 42.77], [5.49, 3.49, 42.77], [1.34, 3.5, 40.79], [2.87, 5.55, 40.78], [4.2, 5.54, 38.8], [5.49, 3.49, 38.8], [1.34, 3.5, 36.82], [2.87, 5.55, 36.82], [4.19, 5.58, 34.81], [5.49, 3.53, 34.87], [1.53, 3.5, 33.04], [2.84, 5.66, 32.77], [3.97, 5.12, 30.74], [5.59, 3.52, 31.23], [1.74, 7.58, 52.28], [3.06, 9.63, 52.82], [4.21, 9.63, 50.74], [5.5, 7.58, 50.72], [1.35, 7.58, 48.69], [2.89, 9.63, 48.72], [4.2, 9.63, 46.73], [5.49, 7.58, 46.73], [1.34, 7.59, 44.75], [2.87, 9.64, 44.75], [4.2, 9.63, 42.77], [5.49, 7.58, 42.77], [1.34, 7.59, 40.79], [2.87, 9.64, 40.78], [4.2, 9.63, 38.8], [5.49, 7.58, 38.8], [1.34, 7.59, 36.82], [2.87, 9.64, 36.82], [4.17, 9.61, 34.83], [5.49, 7.6, 34.79], [1.13, 7.57, 32.64], [2.73, 9.58, 32.89], [4.04, 9.95, 31.01], [5.32, 7.7, 30.48], [1.74, 11.67, 52.28], [3.06, 1.45, 52.82], [4.21, 1.45, 50.74], [5.5, 11.67, 50.72], [1.35, 11.67, 48.69], [2.89, 1.45, 48.72], [4.2, 1.45, 46.73], [5.49, 11.67, 46.73], [1.34, 11.68, 44.75], [2.87, 1.46, 44.75], [4.2, 1.45, 42.77], [5.49, 11.67, 42.77], [1.34, 11.68, 40.79], [2.87, 1.46, 40.78], [4.2, 1.45, 38.8], [5.49, 11.67, 38.8], [1.34, 11.68, 36.82], [2.87, 1.46, 36.82], [4.25, 1.45, 34.91], [5.47, 11.65, 34.86], [1.4, 11.72, 32.94], [2.97, 1.43, 32.97], [4.37, 1.49, 31.01], [5.61, 11.7, 30.96]], "relaxed_positions_A": [[5.6, 3.88, 7.91], [2.74, 2.25, 7.91], [3.57, 4.13, 7.66], [0.71, 2.0, 7.66], [0.01, 0.99, 9.41], [2.87, 5.14, 9.41], [3.57, 1.03, 9.45], [0.71, 5.1, 9.45], [0.0, 4.08, 11.25], [2.87, 2.05, 11.25], [3.56, 4.1, 11.21], [0.7, 2.03, 11.21], [0.01, 1.02, 12.99], [2.87, 5.11, 12.99], [3.57, 1.02, 12.99], [0.7, 5.11, 12.99], [0.01, 4.09, 14.76], [2.87, 2.04, 14.76], [3.57, 4.09, 14.76], [0.7, 2.04, 14.76], [0.01, 1.02, 16.53], [2.87, 5.11, 16.53], [3.57, 1.02, 16.53], [0.7, 5.11, 16.53], [0.01, 4.09, 18.3], [2.87, 2.04, 18.3], [3.57, 4.09, 18.3], [0.7, 2.04, 18.3], [0.01, 1.02, 20.07], [2.87, 5.11, 20.07], [3.57, 1.02, 20.07], [0.7, 5.11, 20.07], [0.01, 4.09, 21.84], [2.87, 2.04, 21.84], [3.57, 4.09, 21.84], [0.7, 2.04, 21.84], [0.01, 1.02, 23.61], [2.87, 5.11, 23.61], [3.57, 1.02, 23.61], [0.7, 5.11, 23.61], [0.02, 4.09, 25.38], [2.88, 2.04, 25.4], [3.57, 4.11, 25.41], [0.73, 2.08, 25.29], [0.06, 0.98, 27.03], [2.85, 5.11, 27.19], [3.64, 1.01, 27.12], [0.7, 5.19, 27.14], [0.08, 3.95, 28.77], [2.93, 2.05, 28.97], [3.59, 4.35, 29.03], [0.95, 2.1, 28.48], [5.6, 10.01, 7.91], [2.74, 8.38, 7.91], [3.57, 10.26, 7.66], [0.71, 8.13, 7.66], [0.01, 7.13, 9.41], [2.87, 11.27, 9.41], [3.57, 7.16, 9.45], [0.71, 11.23, 9.45], [0.0, 10.21, 11.25], [2.87, 8.19, 11.25], [3.56, 10.23, 11.21], [0.7, 8.16, 11.21], [0.01, 7.15, 12.99], [2.87, 11.24, 12.99], [3.57, 7.15, 12.99], [0.7, 11.24, 12.99], [0.01, 10.22, 14.76], [2.87, 8.18, 14.76], [3.57, 10.22, 14.76], [0.7, 8.18, 14.76], [0.01, 7.15, 16.53], [2.87, 11.24, 16.53], [3.57, 7.15, 16.53], [0.7, 11.24, 16.53], [0.01, 10.22, 18.3], [2.87, 8.18, 18.3], [3.57, 10.22, 18.3], [0.7, 8.18, 18.3], [0.01, 7.15, 20.07], [2.87, 11.24, 20.07], [3.57, 7.15, 20.07], [0.7, 11.24, 20.07], [0.01, 10.22, 21.84], [2.87, 8.18, 21.84], [3.57, 10.22, 21.84], [0.7, 8.18, 21.84], [0.01, 7.15, 23.61], [2.87, 11.24, 23.61], [3.57, 7.15, 23.61], [0.7, 11.24, 23.61], [5.72, 10.19, 25.33], [2.85, 8.2, 25.36], [3.56, 10.23, 25.42], [0.69, 8.16, 25.41], [5.68, 7.16, 27.18], [2.94, 11.26, 27.23], [3.52, 7.18, 27.16], [0.79, 11.19, 27.05], [0.08, 10.35, 28.82], [2.82, 8.13, 28.9], [3.56, 10.11, 29.06], [0.61, 8.18, 29.11], [1.74, 3.51, 52.3], [3.06, 5.55, 52.85], [4.21, 5.55, 50.76], [5.5, 3.51, 50.75], [1.35, 3.51, 48.71], [2.89, 5.55, 48.74], [4.2, 5.55, 46.75], [5.49, 3.51, 46.76], [1.34, 3.51, 44.77], [2.87, 5.56, 44.77], [4.2, 5.55, 42.79], [5.49, 3.51, 42.79], [1.34, 3.51, 40.81], [2.87, 5.56, 40.81], [4.2, 5.55, 38.83], [5.49, 3.51, 38.83], [1.34, 3.51, 36.84], [2.87, 5.56, 36.84], [4.19, 5.59, 34.82], [5.49, 3.54, 34.89], [1.53, 3.52, 33.05], [2.84, 5.67, 32.78], [3.97, 5.12, 30.75], [5.61, 3.54, 31.24], [1.74, 7.6, 52.3], [3.06, 9.64, 52.85], [4.21, 9.64, 50.76], [5.5, 7.6, 50.75], [1.35, 7.6, 48.71], [2.89, 9.64, 48.74], [4.2, 9.64, 46.75], [5.49, 7.59, 46.76], [1.34, 7.6, 44.77], [2.87, 9.65, 44.77], [4.2, 9.64, 42.79], [5.49, 7.59, 42.79], [1.34, 7.6, 40.81], [2.87, 9.65, 40.81], [4.2, 9.64, 38.83], [5.49, 7.59, 38.83], [1.34, 7.6, 36.84], [2.87, 9.65, 36.84], [4.17, 9.62, 34.85], [5.49, 7.61, 34.81], [1.12, 7.57, 32.67], [2.74, 9.58, 32.89], [4.05, 9.97, 31.01], [5.31, 7.71, 30.51], [1.74, 11.69, 52.3], [3.06, 1.46, 52.85], [4.21, 1.47, 50.76], [5.5, 11.69, 50.75], [1.35, 11.69, 48.71], [2.89, 1.47, 48.74], [4.2, 1.46, 46.75], [5.49, 11.68, 46.76], [1.34, 11.69, 44.77], [2.87, 1.47, 44.77], [4.2, 1.46, 42.79], [5.49, 11.68, 42.79], [1.34, 11.69, 40.81], [2.87, 1.47, 40.81], [4.2, 1.46, 38.83], [5.49, 11.68, 38.83], [1.34, 11.69, 36.84], [2.87, 1.47, 36.84], [4.25, 1.46, 34.92], [5.48, 11.66, 34.87], [1.41, 11.73, 32.95], [2.99, 1.45, 32.97], [4.37, 1.5, 30.99], [5.62, 11.72, 30.96]], "largest_force_eV_per_A": 0.056}, "notes_on_the_results": {"warnings": ["r²SCAN all but closes InN's gap, so its edges are less sure.", "In r²SCAN's narrower gaps the two crystals' bands overlap, so charge that passes between them may make the offsets too small."]}, "run_times": ["structure search with the learned potential PET-MAD and D3 (176 atoms): 270 s on 16 vCPUs (AMD EPYC).", "r²SCAN+rVV10 potentials and edges of a bulk crystal in our DFT code, 2 runs (4 atoms): 4 to 5 s each on 16 vCPUs (AMD EPYC).", "HSE06 band edges of a bulk crystal in our DFT code, 2 runs (4 atoms): 6 to 8 s each on 16 vCPUs (AMD EPYC).", "r²SCAN+rVV10 relaxation of a slab in our DFT code, 5 runs (72 to 176 atoms): 148 to 959 s each on 16 vCPUs (Intel Xeon).", "r²SCAN+rVV10 single point of a slab in our DFT code, 5 runs (72 to 176 atoms): 45 to 280 s each on 16 vCPUs (AMD EPYC, Intel Xeon)."]}